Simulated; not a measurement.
{"formula": "Ba3LuYS6", "space_group": "R-3c", "property": "Bader charges", "method": {"name": "r²SCAN+rVV10, with Bader's analysis of the density", "program": "our DFT code", "known_error": "In our tests on over 100 crystals, our DFT code's and VASP's mean charges of an element differed by 0.01 e in the median, and by about 0.3 e at most, in perchlorates, where our DFT code's match a calculation with all the electrons."}, "notes": ["A Bader charge is not an oxidation state: in a salt it's usually smaller, and in an alloy it also counts how the atoms share the space.", "Our own script averages the atoms' charges, and gives any maximum of the density on a bond between two like atoms of a non-metal or metalloid to those atoms.", "The remaining notes are on the crystal's structure and ground state.", "The gap in r²SCAN+rVV10 is typically 20 to 30% too narrow, by our tests."], "values": {"mean_charges_e": {"Ba": 1.49, "Lu": 1.92, "Y": 2.0, "S": -1.4}, "mean_basin_volumes_Å3": {"Ba": 26.6, "Lu": 13.1, "Y": 15.5, "S": 31.4}}, "structure": {"cell": {"a": 12.149, "c": 13.929}, "sites": [["Ba", "18e", 0.3776, 0, 0.25], ["Lu", "6b", 0, 0, 0], ["Y", "6a", 0, 0, 0.25], ["S", "36f", 0.0245, 0.1821, 0.3822]], "relaxed_in": "r²SCAN+rVV10", "starting_structure": "a guess, made by putting other elements into another crystal's structure, and relaxing or resizing it with learned potentials"}, "ground_state": {"method": "r²SCAN+rVV10", "program": "our DFT code", "energy_above_hull_meV_per_atom": 0, "magnetic_order": "none"}, "run_times": {"this_property": ["Our DFT code, r²SCAN+rVV10 single point with Bader charges (22 atoms, 80 k-points): 24 s on 16 vCPUs (Intel Xeon)."]}}